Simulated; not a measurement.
{"property": "binding of a point defect to a dislocation", "host": "W", "host_structure": "bcc", "dislocation": "1/2⟨111⟩ edge dislocation", "burgers_vector": "1/2⟨111⟩, 2.73 Å long", "line": "⟨112⟩", "glide_plane": "{110}", "defect": "interstitial He", "series": ["Interstitials at the 1/2⟨111⟩ edge dislocation in W, by defect", "Interstitial He at the dislocations of W, by dislocation", "Interstitial He at the 1/2⟨111⟩ edge dislocation in bcc elements, by host"], "definition": "The defect's energy in the perfect crystal less that at its best place found at the core, each over the same cell without it, so that a positive value means attraction. The defect is defined by the atoms added and removed, and may take any shape.", "cell": "A periodic cell of 609 atoms, 7.7 Å long along the line, has two straight dislocations of opposite sign. Each lies 24 Å from the nearest other, and the cell was strained to cancel its mean normal stresses across the line, which leaves shear stresses of up to 0.2 GPa. One dislocation takes the defect.", "method": "Plane-wave PAW DFT in our DFT code, at 0 K, with no vibrations or spin–orbit coupling. Every run has a cutoff of 330 eV (the middle of its fade, and below the program's default for many elements), with our DFT code's larger frozen core for W, and Gaussian smearing of 0.25 eV. PBEsol relaxed the structures, at its own lattice. The values in r²SCAN and RPBE are single points on those, scaled to each one's own volume. Each supercell's energy follows our DFT code's search for lower electronic states, magnetic ones included. The reference is a perfect supercell of 216 atoms with the same length along the line. Forces are under 0.02 eV/Å, with the atoms over 11 Å across the line from the defect held, on a 1×1×2 k-mesh that is shifted by a quarter step. Half-shifted meshes of 2×2×8 and 3×3×8 in the two cells, run from the same moments with no new search, change PBEsol's binding by +0.04 eV, which is added to each method's value. They also decide between places within 0.08 eV.", "search": "At the core the learned potential PET-MAD made 88 relaxations, from unlike hollows and other places and from random leaps. DFT relaxed 4 structures: the lowest of those. The perfect crystal was searched likewise, with 4 in DFT.", "known_errors": "This kind of calculation narrowly missed its check against measurements. r²SCAN gave 9 of 13 bindings within a factor of 1.5 (median error 18%), while H in Al, N in Fe, O in Ta and Ag in Al were 36 to 70% too weak. Differences between like cases had 13 of 16 signs right, but a median error of 53%, where 50% was allowed. That covers only the hosts Al, Fe, Ni, Cu, Ag, Ta and W. In a test with embedded-atom potentials, this cell bound a vacancy 6% more strongly in W and 2% more strongly in Fe than a cell over twice as wide. In 5 DFT repeats, a line at least half as long again changed the binding by 0.015 eV (3%) on average. In 11 random cases, a search twice as wide and from another seed changed none by over 0.03 eV (3%). On nine bindings in Al, Cu, Mo and W, eight of them in smaller cells, r²SCAN in VASP differed by 0.012 eV (2%) on average, and by at most 0.035 eV (9%). On 27 in Al, Nb and Ta it differed by 0.029 eV (4%) on average, and most for Fe, whose moments differed too: by 0.12 eV (14%) in Ta, and by 0.23 eV in Nb, where our DFT code found no binding. In 58 tests of r²SCAN, PBEsol and RPBE on small cells, these settings gave forces within 0.5% of those at 600 eV with the default cores.", "binding_energy_eV": {"PBEsol": 3.02, "r²SCAN": 3.16, "RPBE": 3.14}, "agreement": "All find attraction. They span 0.14 eV, or 5% of their mean size.", "by_place": {"about": "PBEsol's binding at each unlike place that it relaxed, on the relaxations' mesh, plus the finer meshes' change of the best place's binding. So the other rows can be 0.1 eV off.", "columns": ["x from the core's middle (Å)", "y", "the clean site's volume (% over the crystal's)", "nearest atoms", "binding (eV)"], "rows": [[0.3, 1.5, 7.4, "1 W at 1.74 Å", 3.02], [-0.5, 1.4, 7.7, "1 W at 1.74 Å", 2.94]]}, "structures_in_PBEsol": {"about": "Of the main states. Atoms are given in Å from the guest, with z along the line, and at the core y normal to {110}. The crystal's nearest neighbours are 2.73 Å apart. An interstitial's clean site is the six nearest atoms of the clean cell. A Löwdin charge depends on its basis, and suits only a comparison of the two places.", "clean_core": {"atoms_unlike_the_crystal's_by_common_neighbour_analysis_in_7.73_ang_of_line": {"other": 12}}, "at_the_core": {"ang_from_the_core's_middle": 1.6, "side": "away from the extra half-plane (stretched)", "clean_site's_Voronoi_volume_percent_over_the_crystal's": 7.4, "nearest_atoms": "1 W at 1.74 Å", "host_atoms_that_moved_over_0.3_bonds": 0, "Lowdin_charge_e": 0.19, "moment_added_to_the_cell_muB": 0.0, "atoms": ["He 0.00 0.00 0.00", "W -1.68 0.10 0.46", "W 2.39 0.23 0.36", "W -0.01 2.32 -0.96", "W 1.17 -2.17 -0.92", "W 1.38 0.20 -2.27", "W -1.33 -2.19 -0.97", "W -0.52 -2.18 1.64", "W 0.23 0.19 2.93", "W 1.01 2.34 1.61", "W -2.36 0.21 -2.27", "W 1.98 -2.07 1.66", "W -2.06 2.37 1.69", "W 2.99 2.46 -0.94", "W -3.05 2.41 -0.93", "W -3.03 -2.09 1.60"]}, "in_the_perfect_crystal": {"nearest_atoms": "4 W at 1.88–1.96 Å", "host_atoms_that_moved_over_0.3_bonds": 0, "Lowdin_charge_e": 0.25, "moment_added_to_the_cell_muB": 0.0, "atoms": ["He 0.00 0.00 0.00", "W 1.47 1.17 -0.02", "W -1.50 1.17 -0.03", "W 0.48 -1.25 1.37", "W -0.51 -1.25 -1.41", "W -0.47 1.08 2.56", "W 0.44 1.08 -2.60", "W 2.27 -1.16 -1.30", "W -2.30 -1.16 1.25", "W 0.43 3.32 1.27", "W 2.27 1.07 2.57", "W -0.46 3.32 -1.31", "W 3.19 -1.15 1.27", "W -2.30 1.07 -2.61", "W 1.35 -3.40 -0.02", "W -3.22 -1.16 -1.31", "W -1.39 -3.40 -0.02"]}}, "run_times": ["PBEsol relaxation of the host alone in the dipole's cell, with a search for lower electronic states, in our DFT code (609 atoms): 160 s on one H200.", "a search of a defect's sites and shapes, with the learned potential PET-MAD, 2 runs (216 to 609 atoms): 182 to 466 s each on 16 vCPUs (AMD EPYC).", "PBEsol relaxation of the defect in the dipole's cell, with a search for lower electronic states, in our DFT code, 4 runs (610 atoms): 130 to 139 s each on one H100.", "PBEsol single point of the host alone in the dipole's cell, on a finer mesh, in our DFT code (609 atoms): 91 s on one H200.", "PBEsol single point of the defect in the dipole's cell, on a finer mesh, in our DFT code, 2 runs (610 atoms): 86 to 90 s each on one H100.", "r²SCAN single point of the defect in the dipole's cell, with a search for lower electronic states, in our DFT code (610 atoms): 187 s on one H100.", "r²SCAN single point of the host alone in the dipole's cell, with a search for lower electronic states, in our DFT code (609 atoms): 192 s on one H200.", "RPBE single point of the defect in the dipole's cell, with a search for lower electronic states, in our DFT code (610 atoms): 112 s on one H100.", "RPBE single point of the host alone in the dipole's cell, with a search for lower electronic states, in our DFT code (609 atoms): 109 s on one H200.", "PBEsol relaxation of the host alone in the perfect supercell, with a search for lower electronic states, in our DFT code (216 atoms): 879 s on 8 vCPUs (AMD EPYC).", "PBEsol relaxation of the defect in the perfect supercell, with a search for lower electronic states, in our DFT code, 4 runs (217 atoms): 985 to 1,065 s each on 8 vCPUs (AMD EPYC).", "PBEsol single point of the host alone in the perfect supercell, on a finer mesh, in our DFT code (216 atoms): 26 s on one H200.", "PBEsol single point of the defect in the perfect supercell, on a finer mesh, in our DFT code (217 atoms): 27 s on one H100.", "r²SCAN single point of the defect in the perfect supercell, with a search for lower electronic states, in our DFT code (217 atoms): 28 s on one H100.", "r²SCAN single point of the host alone in the perfect supercell, with a search for lower electronic states, in our DFT code (216 atoms): 1,447 s on 8 vCPUs (AMD EPYC).", "RPBE single point of the defect in the perfect supercell, with a search for lower electronic states, in our DFT code (217 atoms): 18 s on one H100.", "RPBE single point of the host alone in the perfect supercell, with a search for lower electronic states, in our DFT code (216 atoms): 934 s on 8 vCPUs (AMD EPYC)."]}